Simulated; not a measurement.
{"formula": "Ta4NbRu", "space_group": "Cmmm", "property": "Bader charges", "method": {"name": "r²SCAN, with Bader's analysis of the density", "program": "our DFT code", "known_error": "In our tests on over 100 crystals, our DFT code's and VASP's mean charges of an element differed by 0.01 e in the median, and by about 0.3 e at most, in perchlorates, where our DFT code's match a calculation with all the electrons."}, "notes": ["A Bader charge is not an oxidation state: in a salt it's usually smaller, and in an alloy it also counts how the atoms share the space.", "Our own script averages the atoms' charges, and gives any maximum of the density on a bond between two like atoms of a non-metal or metalloid to those atoms.", "Electrons between the atoms, as in an electride, count as an atom's unless the density has a maximum there.", "The values leave out spin–orbit coupling."], "caution": "The crystal's structure or ground state is in some doubt; see the notes after the results.", "values": {"mean_charges_e": {"Ta": 0.34, "Nb": 0.12, "Ru": -1.48}, "mean_basin_volumes_Å3": {"Ta": 16.6, "Nb": 15.9, "Ru": 19.9}}, "structure": {"cell": {"a": 4.564, "b": 9.843, "c": 4.557}, "sites": [["Ta", "4i", 0, 0.3379, 0], ["Ta", "4j", 0, 0.1602, 0.5], ["Nb", "2a", 0, 0, 0], ["Ru", "2c", 0.5, 0, 0.5]], "relaxed_in": "r²SCAN", "starting_structure": "a guess, made by putting other elements into another crystal's structure, and relaxing or resizing it with learned potentials"}, "ground_state": {"method": "r²SCAN", "program": "our DFT code", "energy_above_hull_meV_per_atom": 0, "magnetic_order": "none"}, "notes_on_the_results": {"notes": ["The remaining notes are on the crystal's structure and ground state.", "Learned potentials relaxed some other structures of this formula and put them higher, and DFT didn't calculate them, so one may still be lower."]}, "run_times": {"this_property": ["Our DFT code, r²SCAN single point with Bader charges (6 atoms, 896 k-points): 36 s on 4 vCPUs (AMD EPYC)."]}}